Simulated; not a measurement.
{"material": "Pnnm FeP₂(001) on R-3m RbLuSe₂(10-14)", "family": "junctions of semiconductors and insulators", "design": {"substrate": "RbLuSe2", "film": "FeP2", "fit": 1}, "method": "One abrupt interface between two stoichiometric slabs in vacuum, at 0 K, with the film strained to the substrate. Indices are on the axes of each space group's standard setting. Each crystal was relaxed beforehand in r²SCAN+rVV10 in VASP. The learned potential PET-MAD ranked its faces and endings, and with D3 chose the arrangement, and but for magnetic metals and some other magnets set the film's thinning and inner displacements and each slab's far face, which DFT holds as they are. r²SCAN+rVV10 in our DFT code (PAW, 480 eV, dipole correction) relaxed up to 6 Å on each side of the interface, and the same atoms of each slab alone, for up to three pairs of endings. The values are those of the pair with the highest work of separation less the cost of its two cuts, which is the potential's less what the bare slabs gain in DFT. Band edges are those of the unstrained bulk crystals in HSE06, plus any spin–orbit shift from r²SCAN in VASP, lined up by the atoms' potentials in each slab's middle, and followed to the interface along any field there.", "check_against_measurements": {"summary": "The valence offsets were compared with published measurements on 103 pairs, whatever face was measured, and the conduction offsets on 40, many of them derived from measured gaps. They were 0.91 and 0.93 eV off (root mean square). Half of the valence offsets were within 0.38 eV, but 19 missed by over 1 eV, and the worst by 3.9 eV. Sorted afterwards, those with a face that is said to be made neutral by a partly filled plane, or with a warning of a field, did no better than predicting no change, and those with a gap of over 6 eV were about 1.2 eV off. The work and the dipole are unchecked. About a fifth of the library was added after this comparison: most of its magnets, ordered alloys and semimetals, every crystal of over 24 atoms, and those with Pr, Nd or a noble gas.", "properties": {"valence offset": {"bar": "missed, with a mean error in a change of 0.92 eV, against a bar of 0.35 and 1.76 for predicting no change", "least_change_taken_as_resolved": "0.95 eV"}, "conduction offset": {"bar": "missed, with a mean error in a change of 0.70 eV, against a bar of 0.35 and 1.42 for predicting no change", "least_change_taken_as_resolved": "0.95 eV"}}}, "known_limit": "Where our DFT code holds a lanthanide's 4f shell in the core, it uses pslibrary's PAW files with an added f projector. That projector was set by agreement with VASP, so a repeat in VASP isn't wholly independent.", "warnings": ["The 4f electrons of Lu are held in the core, as for a trivalent atom, by pslibrary's PAW files with an added f projector that was set by agreement with VASP.", "Nothing tests how far the two crystals would react in time, or whether this interface could be grown. Other faces, endings or oxygen contents can give very different values."], "caution": "Some of these results are doubtful; see the notes after them.", "substrate": {"formula": "RbLuSe2", "space_group": "R-3m", "lattice_lengths_A": [4.111, 4.111, 23.668], "face": "(10-14)", "cells_in_the_ending": 1, "outer_planes_before_relaxing": "RbLuSe, Se at 0.5 Å", "on_the_relaxed_bare_face": "each element's outermost atom lies at a depth of 0.0 Å for Rb, 0.0 Å for Se and 0.6 Å for Lu", "hse06_gap_eV": 2.65, "r2scan_rvv10_gap_without_spin_orbit_coupling_eV": 2.34, "spin_orbit_coupling_included": true, "bare_ionisation_energy_eV": 4.75, "bare_electron_affinity_eV": 2.1}, "film": {"formula": "FeP2", "space_group": "Pnnm", "lattice_lengths_A": [4.918, 5.621, 2.711], "face": "(001)", "cells_in_the_ending": 1, "outer_planes_before_relaxing": "FeP₂, FeP₂ at 1.4 Å, FeP₂ at 2.7 Å", "on_the_relaxed_bare_face": "each element's outermost atom lies at a depth of 0.0 Å for P and 0.0 Å for Fe", "note": "The lattice lengths are the unstrained crystal's, and the bare levels the strained film's.", "hse06_gap_eV": 1.61, "r2scan_rvv10_gap_without_spin_orbit_coupling_eV": 0.68, "spin_orbit_coupling_included": false, "bare_ionisation_energy_eV": 5.74, "bare_electron_affinity_eV": 4.12}, "fit": "4 cells of FeP₂(001) on 3 of RbLuSe₂(10-14), with [100] along [3-2-1-1], in 113.6 Å² and 276 atoms; the film is strained by +2.5% and +0.2% in the plane and −1.3% along its normal", "values": {"valence_offset_eV": 0.58, "conduction_offset_eV": -0.46, "work_of_separation_J_per_m2": 0.9, "shortest_distance_across_A": 2.41, "interface_dipole_eV": 1.57, "alignment": "straddling (type I), with the lower conduction edge in FeP₂ and the higher valence edge in FeP₂"}, "standard_errors": {}, "definitions": {"valence_offset_eV": "The film's valence edge less the substrate's.", "conduction_offset_eV": "The film's conduction edge less the substrate's.", "work_of_separation_J_per_m2": "The energy to part the interface into two relaxed slabs, with the film still strained.", "shortest_distance_across_A": "The shortest distance between an atom of the substrate and one of the film.", "interface_dipole_eV": "How far joining raises the film's levels against the substrate's, from where a common vacuum level puts them."}, "search": ["the learned potential PET-MAD, with D3's dispersion, relaxed 32 placings, and has a work of separation of 0.93 J/m² for this one", "RbLuSe₂ ends, before relaxing and in one cell of its face, in RbLuSe, Se at 0.5 Å", "FeP₂ ends, before relaxing and in one cell of its face, in FeP₂, FeP₂ at 1.4 Å, FeP₂ at 2.7 Å"], "other_endings": [], "bonding": "shortest distance across 2.41 Å (P–Se, the film's atom first); contacts within 1.17 times their covalent radii and 0.7 Å of both atoms' shortest: P–Se 0.9 per nm² at 2.41 Å, Fe–Se 2.6 per nm² at 2.45–2.61 Å, P–Lu 2.6 per nm² at 2.70–3.25 Å, Fe–Rb 2.6 per nm² at 2.90–3.82 Å, Fe–Lu 0.9 per nm² at 3.14 Å, P–Rb 7.0 per nm² at 3.18–3.71 Å", "structure": {"cell_A": [[4.111, 9.207, 0.0], [-12.333, 0.0, 0.0], [0.0, 0.0, 53.76]], "symbols": "Se Rb Lu Se Se Rb Lu Se Se Rb Lu Se Se Rb Lu Se Se Rb Lu Se Se Rb Lu Se Se Rb Lu Se Se Rb Lu Se Se Rb Lu Se Se Rb Lu Se Se Rb Lu Se Se Rb Lu Se Se Rb Lu Se Se Rb Lu Se Se Rb Lu Se Se Rb Lu Se Se Rb Lu Se Se Rb Lu Se Fe P P Fe P P Fe P P Fe P P Fe P P Fe P P Fe P P Fe P P Fe P P Fe P P Fe P P Fe P P Fe P P Fe P P Fe P P Fe P P Fe P P Fe P P Fe P P Fe P P Fe P P Fe P P Fe P P Fe P P Fe P P Fe P P Fe P P Fe P P Fe P P Fe P P Fe P P Fe P P Fe P P Fe P P Fe P P Fe P P Fe P P Fe P P Fe P P Fe P P Fe P P Fe P P Fe P P Fe P P Fe P P Fe P P Fe P P Fe P P Fe P P Fe P P Fe P P Fe P P Fe P P Fe P P Fe P P Fe P P Fe P P Fe P P Fe P P Fe P P Fe P P Fe P P Fe P P Fe P P Fe P P Fe P P Fe P P Fe P P", "substrate_atoms": 72, "positions_from_the_learned_potential_A": [[-4.11, 2.72, 7.33], [-2.05, 9.16, 7.31], [-6.17, 4.48, 7.85], [-4.11, 6.46, 7.8], [-6.17, 4.55, 10.54], [-4.11, 1.83, 10.6], [-4.11, 6.52, 10.62], [-6.17, 8.41, 10.84], [-4.11, 6.39, 13.47], [-6.17, 3.7, 13.7], [-6.17, 8.3, 13.7], [-4.11, 1.02, 13.93], [-6.17, 8.22, 16.52], [-4.11, 5.54, 16.75], [-4.11, 0.93, 16.75], [-6.17, 2.85, 16.98], [-4.12, 0.79, 19.58], [-6.08, 7.37, 19.78], [-6.11, 2.74, 19.84], [-4.13, 4.65, 20.12], [-6.11, 2.66, 22.77], [-8.19, 0.15, 22.97], [-8.33, 4.54, 22.75], [-6.17, 6.49, 22.97], [0.0, 2.72, 7.33], [2.06, 9.16, 7.31], [-2.06, 4.48, 7.85], [0.0, 6.46, 7.8], [-2.05, 4.55, 10.54], [0.0, 1.83, 10.6], [-0.0, 6.52, 10.62], [-2.06, 8.41, 10.84], [-0.0, 6.39, 13.47], [-2.06, 3.7, 13.7], [-2.06, 8.3, 13.7], [-0.0, 1.02, 13.93], [-2.06, 8.22, 16.52], [-0.0, 5.54, 16.75], [-0.0, 0.93, 16.75], [-2.06, 2.85, 16.98], [-0.0, 0.82, 19.54], [-2.12, 7.36, 19.8], [-2.11, 2.76, 19.8], [-0.03, 4.7, 19.94], [-2.05, 2.62, 22.56], [-0.16, 9.11, 22.98], [-4.09, 4.49, 23.13], [-2.28, 6.52, 23.0], [-8.22, 2.72, 7.33], [-6.16, 9.16, 7.31], [-10.28, 4.48, 7.85], [-8.22, 6.46, 7.8], [-10.28, 4.55, 10.54], [-8.22, 1.83, 10.6], [-8.22, 6.52, 10.62], [2.05, 8.41, 10.84], [-8.22, 6.39, 13.47], [-10.28, 3.7, 13.7], [2.06, 8.3, 13.7], [-8.22, 1.02, 13.93], [2.06, 8.22, 16.52], [-8.22, 5.54, 16.75], [-8.22, 0.93, 16.75], [-10.28, 2.85, 16.98], [-8.21, 0.85, 19.59], [2.05, 7.34, 19.88], [-10.29, 2.75, 19.79], [-8.18, 4.69, 19.98], [-10.34, 2.63, 22.57], [4.02, 9.11, 22.66], [-0.04, 4.53, 22.71], [1.98, 6.34, 23.23], [-0.15, 0.18, 46.45], [-1.05, 7.0, 46.44], [-2.33, 0.26, 46.45], [0.36, 8.24, 45.27], [-5.29, 0.66, 45.31], [1.91, 6.6, 45.31], [-0.15, 0.18, 43.89], [-0.98, 7.02, 43.91], [-2.39, 0.24, 43.91], [0.37, 8.23, 42.59], [-5.3, 0.67, 42.59], [1.92, 6.59, 42.59], [-0.15, 0.18, 41.27], [-0.97, 7.02, 41.27], [-2.41, 0.24, 41.26], [0.36, 8.23, 39.93], [-5.3, 0.67, 39.93], [1.92, 6.59, 39.93], [-0.15, 0.18, 38.59], [-0.97, 7.02, 38.59], [-2.41, 0.24, 38.59], [0.36, 8.23, 37.25], [-5.3, 0.67, 37.25], [1.92, 6.59, 37.25], [-0.15, 0.18, 35.91], [-0.97, 7.02, 35.91], [-2.41, 0.24, 35.91], [0.36, 8.23, 34.57], [-5.3, 0.67, 34.58], [1.92, 6.59, 34.57], [-0.15, 0.18, 33.24], [-0.97, 7.02, 33.24], [-2.41, 0.24, 33.24], [0.36, 8.23, 31.9], [-5.3, 0.67, 31.9], [1.92, 6.59, 31.9], [-0.15, 0.18, 30.56], [-0.97, 7.02, 30.56], [-2.41, 0.24, 30.56], [0.36, 8.23, 29.24], [-5.31, 0.67, 29.21], [1.92, 6.59, 29.24], [-0.14, 0.18, 27.98], [-0.98, 7.0, 27.95], [-2.39, 0.26, 27.95], [0.39, 8.26, 26.58], [-5.3, 0.68, 26.44], [1.92, 6.61, 26.55], [-0.15, 0.18, 25.45], [-1.0, 6.95, 25.58], [-2.3, 0.29, 25.46], [-5.29, 2.48, 46.45], [-10.3, 0.1, 46.44], [-7.47, 2.57, 46.45], [-8.89, 1.33, 45.27], [-10.43, 2.96, 45.31], [-3.23, 8.91, 45.31], [-5.29, 2.48, 43.89], [-10.23, 0.11, 43.91], [-7.53, 2.55, 43.91], [-8.88, 1.33, 42.59], [-10.44, 2.97, 42.59], [-3.22, 8.89, 42.59], [-5.29, 2.48, 41.27], [-10.22, 0.11, 41.27], [-7.55, 2.54, 41.26], [-8.89, 1.33, 39.93], [-10.44, 2.97, 39.93], [-3.22, 8.89, 39.93], [-5.29, 2.48, 38.59], [-10.22, 0.11, 38.59], [-7.55, 2.54, 38.59], [-8.89, 1.33, 37.25], [-10.44, 2.97, 37.25], [-3.22, 8.89, 37.25], [-5.29, 2.48, 35.91], [-10.22, 0.11, 35.91], [-7.55, 2.54, 35.91], [-8.89, 1.33, 34.57], [-10.44, 2.97, 34.58], [-3.22, 8.89, 34.57], [-5.29, 2.48, 33.24], [-10.22, 0.11, 33.24], [-7.55, 2.54, 33.24], [-8.89, 1.33, 31.9], [-10.44, 2.97, 31.9], [-3.22, 8.89, 31.9], [-5.29, 2.48, 30.56], [-10.22, 0.11, 30.56], [-7.55, 2.54, 30.56], [-8.87, 1.33, 29.23], [-10.43, 2.97, 29.23], [-3.22, 8.89, 29.21], [-5.29, 2.47, 27.89], [-10.24, 0.09, 27.94], [-7.54, 2.55, 27.93], [-8.92, 1.28, 26.55], [-10.43, 2.99, 26.48], [-3.23, 8.86, 26.45], [-5.33, 2.54, 25.23], [-10.34, 0.06, 25.41], [-7.52, 2.6, 25.55], [1.91, 4.78, 46.45], [-3.11, 2.4, 46.44], [-0.27, 4.87, 46.45], [-1.69, 3.63, 45.27], [-3.24, 5.26, 45.31], [-0.15, 2.0, 45.31], [1.91, 4.78, 43.89], [-3.04, 2.41, 43.91], [-0.34, 4.85, 43.91], [-1.69, 3.63, 42.59], [-3.25, 5.27, 42.59], [-0.13, 1.99, 42.59], [1.91, 4.78, 41.27], [-3.03, 2.41, 41.27], [-0.35, 4.84, 41.26], [-1.69, 3.63, 39.93], [-3.25, 5.27, 39.93], [-0.13, 1.99, 39.93], [1.91, 4.78, 38.59], [-3.03, 2.41, 38.59], [-0.35, 4.84, 38.59], [-1.69, 3.63, 37.25], [-3.25, 5.27, 37.25], [-0.13, 1.99, 37.25], [1.91, 4.78, 35.91], [-3.03, 2.41, 35.91], [-0.35, 4.84, 35.91], [-1.69, 3.63, 34.57], [-3.25, 5.27, 34.58], [-0.13, 1.99, 34.57], [1.91, 4.78, 33.24], [-3.03, 2.41, 33.24], [-0.35, 4.84, 33.24], [-1.69, 3.63, 31.9], [-3.25, 5.27, 31.9], [-0.13, 1.99, 31.9], [1.91, 4.78, 30.56], [-3.03, 2.41, 30.56], [-0.35, 4.84, 30.56], [-1.69, 3.63, 29.24], [-3.25, 5.27, 29.22], [-0.13, 2.0, 29.24], [1.92, 4.78, 27.92], [-3.05, 2.41, 27.93], [-0.34, 4.84, 27.93], [-1.71, 3.61, 26.6], [-3.25, 5.25, 26.5], [-0.13, 2.02, 26.54], [1.92, 4.87, 25.28], [-3.13, 2.42, 25.39], [-0.29, 4.86, 25.42], [-3.23, 7.08, 46.45], [-8.25, 4.7, 46.44], [-5.41, 7.17, 46.45], [-6.83, 5.93, 45.27], [-8.38, 7.56, 45.31], [-5.28, 4.3, 45.31], [-3.23, 7.08, 43.89], [-8.18, 4.71, 43.91], [-5.48, 7.15, 43.91], [-6.83, 5.93, 42.59], [-8.39, 7.57, 42.59], [-5.27, 4.29, 42.59], [-3.23, 7.08, 41.27], [-8.16, 4.72, 41.27], [-5.49, 7.15, 41.26], [-6.83, 5.93, 39.93], [-8.39, 7.57, 39.93], [-5.27, 4.29, 39.93], [-3.23, 7.08, 38.59], [-8.16, 4.72, 38.59], [-5.49, 7.15, 38.59], [-6.83, 5.93, 37.25], [-8.39, 7.57, 37.25], [-5.27, 4.29, 37.25], [-3.23, 7.08, 35.91], [-8.16, 4.72, 35.91], [-5.49, 7.15, 35.91], [-6.83, 5.93, 34.57], [-8.39, 7.57, 34.58], [-5.27, 4.29, 34.57], [-3.23, 7.08, 33.24], [-8.16, 4.72, 33.24], [-5.49, 7.15, 33.24], [-6.83, 5.93, 31.9], [-8.39, 7.57, 31.9], [-5.27, 4.29, 31.9], [-3.23, 7.08, 30.56], [-8.16, 4.72, 30.56], [-5.49, 7.15, 30.56], [-6.82, 5.92, 29.26], [-8.39, 7.57, 29.24], [-5.27, 4.28, 29.22], [-3.23, 7.08, 27.92], [-8.16, 4.72, 27.94], [-5.47, 7.14, 27.93], [-6.8, 5.96, 26.63], [-8.36, 7.56, 26.54], [-5.29, 4.32, 26.46], [-3.15, 7.0, 25.26], [-8.19, 4.71, 25.43], [-5.43, 7.08, 25.17]], "relaxed_positions_A": [[-4.11, 2.72, 7.33], [-2.05, 9.16, 7.31], [-6.17, 4.48, 7.85], [-4.11, 6.46, 7.8], [-6.17, 4.55, 10.54], [-4.11, 1.83, 10.6], [-4.11, 6.52, 10.62], [-6.17, 8.41, 10.84], [-4.11, 6.39, 13.47], [-6.17, 3.7, 13.7], [-6.17, 8.3, 13.7], [-4.11, 1.02, 13.93], [-6.17, 8.22, 16.52], [-4.11, 5.54, 16.75], [-4.11, 0.93, 16.75], [-6.17, 2.85, 16.98], [-4.12, 0.81, 19.57], [-6.1, 7.39, 19.76], [-6.12, 2.75, 19.81], [-4.14, 4.65, 20.11], [-6.12, 2.64, 22.75], [-8.24, 0.17, 22.98], [-8.3, 4.57, 22.73], [-6.14, 6.48, 22.94], [0.0, 2.72, 7.33], [2.06, 9.16, 7.31], [-2.06, 4.48, 7.85], [0.0, 6.46, 7.8], [-2.05, 4.55, 10.54], [0.0, 1.83, 10.6], [-0.0, 6.52, 10.62], [-2.06, 8.41, 10.84], [0.0, 6.39, 13.47], [-2.06, 3.7, 13.7], [-2.06, 8.3, 13.7], [0.0, 1.02, 13.93], [-2.06, 8.22, 16.52], [0.0, 5.54, 16.75], [0.0, 0.93, 16.75], [-2.06, 2.85, 16.98], [-0.0, 0.87, 19.51], [-2.13, 7.38, 19.81], [-2.11, 2.76, 19.77], [-0.04, 4.71, 19.93], [-2.04, 2.65, 22.54], [-0.11, 9.14, 22.95], [-4.11, 4.47, 23.06], [-2.3, 6.5, 23.04], [-8.22, 2.72, 7.33], [-6.16, 9.16, 7.31], [-10.28, 4.48, 7.85], [-8.22, 6.46, 7.8], [-10.28, 4.55, 10.54], [-8.22, 1.83, 10.6], [-8.22, 6.52, 10.62], [2.05, 8.41, 10.84], [-8.22, 6.39, 13.47], [-10.28, 3.7, 13.7], [2.06, 8.3, 13.7], [-8.22, 1.02, 13.93], [2.06, 8.22, 16.52], [-8.22, 5.54, 16.75], [-8.22, 0.93, 16.75], [-10.28, 2.85, 16.98], [-8.22, 0.88, 19.58], [2.05, 7.36, 19.86], [-10.29, 2.77, 19.78], [-8.18, 4.68, 19.98], [-10.35, 2.7, 22.58], [4.04, 9.13, 22.58], [-0.05, 4.56, 22.66], [2.0, 6.34, 23.24], [-0.15, 0.17, 46.54], [-1.05, 7.0, 46.53], [-2.33, 0.26, 46.54], [0.37, 8.23, 45.36], [-5.29, 0.65, 45.39], [1.91, 6.6, 45.4], [-0.15, 0.17, 43.98], [-0.98, 7.01, 44.0], [-2.39, 0.24, 44.0], [0.37, 8.23, 42.68], [-5.3, 0.66, 42.68], [1.92, 6.59, 42.68], [-0.15, 0.17, 41.36], [-0.97, 7.01, 41.35], [-2.41, 0.23, 41.35], [0.37, 8.23, 40.02], [-5.3, 0.66, 40.02], [1.92, 6.58, 40.01], [-0.15, 0.17, 38.68], [-0.97, 7.01, 38.68], [-2.41, 0.23, 38.68], [0.37, 8.23, 37.34], [-5.3, 0.66, 37.34], [1.92, 6.58, 37.34], [-0.15, 0.17, 36.0], [-0.97, 7.01, 36.0], [-2.41, 0.23, 36.0], [0.37, 8.23, 34.66], [-5.3, 0.66, 34.66], [1.92, 6.58, 34.66], [-0.15, 0.17, 33.33], [-0.97, 7.01, 33.33], [-2.41, 0.23, 33.32], [0.37, 8.23, 31.99], [-5.3, 0.66, 31.99], [1.92, 6.58, 31.99], [-0.15, 0.17, 30.65], [-0.97, 7.01, 30.65], [-2.41, 0.23, 30.65], [0.36, 8.22, 29.28], [-5.29, 0.67, 29.27], [1.92, 6.58, 29.29], [-0.15, 0.17, 28.02], [-0.99, 7.01, 27.99], [-2.38, 0.24, 27.99], [0.38, 8.24, 26.6], [-5.3, 0.67, 26.42], [1.93, 6.59, 26.57], [-0.15, 0.17, 25.46], [-0.98, 6.94, 25.56], [-2.28, 0.28, 25.45], [-5.28, 2.47, 46.54], [-10.3, 0.09, 46.53], [-7.46, 2.56, 46.54], [-8.88, 1.32, 45.36], [-10.43, 2.95, 45.39], [-3.23, 8.9, 45.4], [-5.29, 2.47, 43.98], [-10.23, 0.1, 44.0], [-7.53, 2.54, 44.0], [-8.88, 1.32, 42.68], [-10.44, 2.96, 42.68], [-3.22, 8.89, 42.68], [-5.28, 2.47, 41.36], [-10.22, 0.11, 41.35], [-7.54, 2.54, 41.35], [-8.88, 1.32, 40.02], [-10.44, 2.96, 40.02], [-3.21, 8.89, 40.01], [-5.28, 2.47, 38.68], [-10.22, 0.11, 38.68], [-7.54, 2.54, 38.68], [-8.88, 1.32, 37.34], [-10.44, 2.96, 37.34], [-3.21, 8.89, 37.34], [-5.28, 2.47, 36.0], [-10.22, 0.11, 36.0], [-7.54, 2.54, 36.0], [-8.88, 1.32, 34.66], [-10.44, 2.96, 34.66], [-3.21, 8.89, 34.66], [-5.28, 2.47, 33.33], [-10.22, 0.11, 33.33], [-7.54, 2.54, 33.32], [-8.88, 1.32, 31.99], [-10.44, 2.96, 31.99], [-3.21, 8.89, 31.99], [-5.28, 2.47, 30.65], [-10.22, 0.11, 30.65], [-7.54, 2.54, 30.65], [-8.87, 1.33, 29.28], [-10.43, 2.96, 29.3], [-3.22, 8.89, 29.29], [-5.29, 2.46, 27.94], [-10.25, 0.09, 27.99], [-7.53, 2.54, 27.98], [-8.91, 1.27, 26.58], [-10.44, 2.97, 26.55], [-3.24, 8.83, 26.51], [-5.32, 2.55, 25.23], [-10.36, 0.06, 25.39], [-7.51, 2.59, 25.58], [1.91, 4.77, 46.54], [-3.1, 2.39, 46.53], [-0.27, 4.86, 46.54], [-1.69, 3.62, 45.36], [-3.24, 5.25, 45.39], [-0.14, 1.99, 45.4], [1.91, 4.77, 43.98], [-3.04, 2.41, 44.0], [-0.34, 4.84, 44.0], [-1.69, 3.62, 42.68], [-3.25, 5.26, 42.68], [-0.13, 1.98, 42.68], [1.91, 4.77, 41.36], [-3.02, 2.41, 41.35], [-0.35, 4.84, 41.35], [-1.69, 3.62, 40.02], [-3.25, 5.26, 40.02], [-0.13, 1.98, 40.01], [1.91, 4.77, 38.68], [-3.02, 2.41, 38.68], [-0.35, 4.84, 38.68], [-1.69, 3.62, 37.34], [-3.25, 5.26, 37.34], [-0.13, 1.98, 37.34], [1.91, 4.77, 36.0], [-3.02, 2.41, 36.0], [-0.35, 4.84, 36.0], [-1.69, 3.62, 34.66], [-3.25, 5.26, 34.66], [-0.13, 1.98, 34.66], [1.91, 4.77, 33.33], [-3.02, 2.41, 33.33], [-0.35, 4.84, 33.32], [-1.69, 3.62, 31.99], [-3.25, 5.26, 31.99], [-0.13, 1.98, 31.99], [1.91, 4.77, 30.65], [-3.02, 2.41, 30.65], [-0.35, 4.84, 30.65], [-1.69, 3.62, 29.3], [-3.24, 5.26, 29.29], [-0.13, 1.98, 29.3], [1.92, 4.76, 27.96], [-3.05, 2.4, 27.98], [-0.34, 4.83, 27.98], [-1.71, 3.62, 26.63], [-3.24, 5.26, 26.58], [-0.14, 2.0, 26.57], [1.93, 4.83, 25.28], [-3.12, 2.43, 25.38], [-0.28, 4.84, 25.39], [-3.23, 7.08, 46.54], [-8.24, 4.69, 46.53], [-5.41, 7.16, 46.54], [-6.83, 5.93, 45.36], [-8.38, 7.56, 45.39], [-5.28, 4.3, 45.4], [-3.23, 7.08, 43.98], [-8.17, 4.71, 44.0], [-5.47, 7.14, 44.0], [-6.83, 5.93, 42.68], [-8.38, 7.57, 42.68], [-5.27, 4.28, 42.68], [-3.23, 7.07, 41.36], [-8.16, 4.71, 41.35], [-5.49, 7.14, 41.35], [-6.83, 5.92, 40.02], [-8.38, 7.57, 40.02], [-5.27, 4.28, 40.01], [-3.23, 7.07, 38.68], [-8.16, 4.71, 38.68], [-5.49, 7.14, 38.68], [-6.83, 5.92, 37.34], [-8.38, 7.57, 37.34], [-5.27, 4.28, 37.34], [-3.23, 7.07, 36.0], [-8.16, 4.71, 36.0], [-5.49, 7.14, 36.0], [-6.83, 5.92, 34.66], [-8.38, 7.57, 34.66], [-5.27, 4.28, 34.66], [-3.23, 7.07, 33.33], [-8.16, 4.71, 33.33], [-5.49, 7.14, 33.32], [-6.83, 5.92, 31.99], [-8.38, 7.57, 31.99], [-5.27, 4.28, 31.99], [-3.23, 7.07, 30.65], [-8.16, 4.71, 30.65], [-5.49, 7.14, 30.65], [-6.82, 5.92, 29.32], [-8.38, 7.56, 29.31], [-5.28, 4.27, 29.28], [-3.23, 7.08, 27.97], [-8.16, 4.73, 27.98], [-5.48, 7.14, 27.99], [-6.79, 5.96, 26.67], [-8.35, 7.55, 26.59], [-5.27, 4.33, 26.46], [-3.14, 6.99, 25.29], [-8.16, 4.68, 25.43], [-5.45, 7.06, 25.18]], "largest_force_eV_per_A": 0.076}, "notes_on_the_results": {"warnings": ["Alone, the slab of FeP₂ has states deep in its gap, as a face that isn't fully reconstructed does. Its bare levels, the dipole and the work may therefore be far from a real surface's, and so may the line-up where the crystals hardly bond.", "The joined cell has next to no gap in r²SCAN, so the offsets depend on how the states there are filled."]}, "run_times": ["structure search with the learned potential PET-MAD and D3 (276 atoms): 563 s on 16 vCPUs (AMD EPYC).", "r²SCAN+rVV10 potentials and edges of a bulk crystal in our DFT code (4 atoms): 6 s on 16 vCPUs (AMD EPYC).", "HSE06 band edges of a bulk crystal in our DFT code (4 atoms): 39 s on 16 vCPUs (AMD EPYC).", "r²SCAN+rVV10 potentials and edges of a bulk crystal in our DFT code (6 atoms): 7 s on 16 vCPUs (AMD EPYC).", "HSE06 band edges of a bulk crystal in our DFT code (6 atoms): 6 s on 16 vCPUs (AMD EPYC).", "r²SCAN+rVV10 relaxation of a slab in our DFT code (276 atoms): 3,319 s on 60 vCPUs (AMD EPYC).", "r²SCAN+rVV10 single point of a slab in our DFT code (276 atoms): 1,759 s on 60 vCPUs (Intel Xeon).", "r²SCAN+rVV10 relaxation of a slab in our DFT code (72 atoms): 263 s on 16 vCPUs (AMD EPYC).", "r²SCAN+rVV10 single point of a slab in our DFT code (72 atoms): 72 s on 16 vCPUs (AMD EPYC).", "r²SCAN+rVV10 relaxation of a slab in our DFT code (204 atoms): 257 s on 16 vCPUs (AMD EPYC).", "r²SCAN+rVV10 single point of a slab in our DFT code (204 atoms): 352 s on 16 vCPUs (Intel Xeon)."]}